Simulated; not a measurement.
{"series": "Pairs of a vacancy of O with a defect on a site of Hf in polar Hf0.5Zr0.5O2 with its cations ordered, at the charge -2", "what_changes": "the partner", "about": "These values are gathered from the members' own records, and the series may have further members that aren't given here. A pair of members is compared in the methods that have both. The methods disagree on it if two put it in opposite orders, each by more than any stated margin, and it's otherwise too close to tell if one is within that margin. Signs are counted likewise. A percentage is null where the mean size is within the margin. Agreement between methods doesn't show that they're right.", "quantities": [{"quantity": "the relaxation volume with the Fermi level tied to the valence band's edge, in Å³", "methods_and_checks": ["Plane-wave PAW DFT, from supercells' stresses, with each method on its own lattice. Against measurements, and as a share of their mean size, HSE06 missed the volumes of 12 dopants in Si, Ge, GaAs and diamond by 20% on average, the pressure shifts of 16 levels in Si, Ge, GaAs and InP by 19%, and the traceless dipoles of 6 defects in Si and diamond by 26%, with every clear sign right. Most of those levels' shifts are largely the band's own. No other host was checked, and so no oxide or nitride."], "members": [{"member": "Mg on a site of Hf", "HSE06": -1.0, "DD-r²SCAN": -0.8, "r²SCAN": -0.9}, {"member": "Sr on a site of Hf", "HSE06": 11.1, "DD-r²SCAN": 11.3, "r²SCAN": 11.3}, {"member": "a vacancy of Hf", "HSE06": 6.0, "DD-r²SCAN": 6.0, "r²SCAN": 5.9}], "agreement": {"margin": 0.7, "all methods": {"on_each_member's_sign": {"agree": 3, "disagree": 0}, "on_each_pair's_order": {"agree": 3, "disagree": 0}}, "DD-r²SCAN against HSE06": {"on_each_member's_sign": {"agree": 3, "disagree": 0}, "on_each_pair's_order": {"agree": 3, "disagree": 0}, "mean_difference": 0.133, "mean_absolute_difference_as_percent_of_the_mean_size": 2.2, "mean_absolute_difference_in_changes_between_members_as_percent_of_their_mean_size": 1.7}, "r²SCAN against HSE06": {"on_each_member's_sign": {"agree": 3, "disagree": 0}, "on_each_pair's_order": {"agree": 3, "disagree": 0}, "mean_difference": 0.0667, "mean_absolute_difference_as_percent_of_the_mean_size": 2.2, "mean_absolute_difference_in_changes_between_members_as_percent_of_their_mean_size": 2.5}}}]}